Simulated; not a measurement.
{"formula": "TaRh5Al4", "space_group": "P4/mmm", "property": "orbital make-up of the electronic states", "method": {"name": "r²SCAN, with Löwdin's projections of the states", "program": "our DFT code", "known_error": "In our tests on 61 crystals, our DFT code and VASP agreed within 0.05 eV on a centre and 1 point on a share nine times in ten, but another choice of orbitals often changes a share by 10 to 60% of itself, and typically moves a centre by 0.1 eV, or by 0.3 for an early metal's d and 0.7 for a metal's p."}, "notes": ["Our DFT code projects the states on free atoms' orbitals, made orthogonal by Löwdin's method, and our own script averages over energy, so counts and shares are approximate.", "A shell's centre is the mean energy of the middle 80% of its filled states, over all its element's atoms, and its marks are the means around their 10% and 90% points. Its count includes its share of the bonds, so a formally empty shell has one too.", "Energies are from the Fermi level, and states are counted down to −12 eV, or −17 for Ta 5d and Al 3p. A shell may have gaps between its marks, so its centre is a mean and needn't be a level. Weight in a distant band can pull a mark far out, and the centre too.", "Densities of states are of both spins, and are converged to about 5%, except beside narrow peaks and in dips. Those at the Fermi level are averaged over about 0.1 eV, so beside a steep edge they take in its tail.", "The rest of the states lies in shells that aren't named, such as most elements' outer s, or in no orbital, as between the atoms. Most metals' empty p shells aren't projected on, so their neighbours' counts and shares take in part of that weight.", "These states are calculated without spin–orbit coupling, which would split Ta 5d."], "structure": {"cell": {"a": 2.927, "c": 15.944}, "sites": [["Ta", "1a", 0, 0, 0], ["Rh", "1d", 0.5, 0.5, 0.5], ["Rh", "2h", 0.5, 0.5, 0.1196], ["Rh", "2h", 0.5, 0.5, 0.3113], ["Al", "2g", 0, 0, 0.2128], ["Al", "2g", 0, 0, 0.4046]], "relaxed_in": "r²SCAN", "starting_structure": "a guess, made by putting other elements into a known structure and scaling its cell"}, "values": {"filled_shells": {"Ta 5d": {"electrons_per_atom": 3.8, "centre_eV": -2.57, "lower_mark_eV": -5.1, "upper_mark_eV": -0.4}, "Rh 4d": {"electrons_per_atom": 8.4, "centre_eV": -3.37, "lower_mark_eV": -5.6, "upper_mark_eV": -1.6}, "Al 3p": {"electrons_per_atom": 2.1, "centre_eV": -4.62, "lower_mark_eV": -8.0, "upper_mark_eV": -1.5}}, "states_at_the_fermi_level_per_eV_per_atom": 0.26, "mean_states_per_eV_per_atom_in_ranges_from_the_fermi_level": {"−1.5 to 0 eV": 0.37, "−0.3 to 0 eV": 0.25, "0 to 0.3 eV": 0.25, "0 to 1.5 eV": 0.44}, "shares_at_the_fermi_level_percent": {"Rh 4d": 49, "Ta 5d": 31, "Al 3p": 13, "the rest": 7}, "states_at_the_fermi_level_per_eV_per_atom_of_its_element": {"Ta 5d": 0.8, "Rh 4d": 0.25, "Al 3p": 0.084}}, "ground_state": {"method": "r²SCAN", "program": "our DFT code", "energy_above_hull_meV_per_atom": 0, "magnetic_order": "none"}, "notes_on_the_results": {"notes": ["Within 1.5 eV of the Fermi level the density of states, per eV and atom and averaged over about 0.1 eV, is highest (0.63) at +0.75 eV. Within 1.5 eV of the Fermi level it is lowest (0.24) at +0.30 eV."]}, "run_times": {"this_property": ["Our DFT code, r²SCAN single point with density of states (10 atoms, 432 k-points, 2,420-point k-mesh for the density of states): 13 s on 16 vCPUs (AMD EPYC)."]}}